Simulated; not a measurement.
{"property": "nucleation of a metal on a surface: a small cluster, flat against heaped", "metal": "Zn", "atoms": 6, "substrate": "bare GaN(10-10)", "series": ["Zn clusters on bare GaN(10-10), by the number of atoms", "Clusters of 6 atoms on bare GaN(10-10), by the metal", "Clusters of 6 Zn atoms, by the substrate"], "slab": "The slab was cut from the bulk crystal, with 4 bilayers and a bare, relaxed back. The lowest 2 are held. Its cell has 96 atoms.", "method": "Plane-wave PAW DFT, with a dipole correction, a 2×2 k-mesh and 0.03 eV of Gaussian smearing, from which the energies are extrapolated to none. r²SCAN+rVV10 (cutoff 510 eV) chose the structures. PBEsol (510 eV) and rev-vdW-DF2 (510 eV) relaxed those again wherever they give a value, with no wider search. All are on r²SCAN+rVV10's lattice. HSE06+D3(BJ) (510 eV) gives single points on r²SCAN+rVV10's structures. In the DFT code each final energy had a search for lower electronic states with collinear spins, which doesn't try every magnetic order. There is no spin–orbit, zero-point or thermal term, and no vibrations were calculated. The free atom is in each method's lowest state, which needn't be the real atom's.", "search": "The learned potentials PET-MAD-S v1.6.0 and PET-OMat-S v1.0.0 (with D3) and a third one relaxed 550 random, grown and altered starts, and any that split or came within 4.3 Å of its periodic image was dropped. r²SCAN+rVV10 at 450 eV on a 1×1 k-mesh shifted off Γ began to relax 23 of their low structures, and went on with 10, of which 5 had the full settings. A potential also chose some of the relaxations' steps, but every structure here ends on DFT's own forces (at most 0.06 eV/Å, or 0.08 in the other relaxed methods).", "definitions": "A cluster is heaped if an atom sits on top of others, or stands over 1.2 Å above one and clearly further from the slab, so an upright one counts. Any other is called flat, and can be tilted, puckered or even three-dimensional. Either may be a saddle. One under which a bond of the slab has parted counts apart, as reacted. Reactions, alloying and defects weren't searched for. But for their difference, the energies are of the lower of flat and heaped, and a positive binding is a gain.", "known_errors": "This method missed our own marks against measurements. In r²SCAN+rVV10, dimers' binding on metals had a median error of 47% (0.09 eV; always guessing the measured median gives 34%), too strong in 6 of 14, with the right sign in 10 of 11 changes over 0.1 eV. Lone atoms' binding, nearly all on metals, had a median error of 26% (0.53 eV; always guessing the measured median gives 15%), too strong in 21 of 26, with the right sign in 48 of 62 changes over 0.1 eV. Whether the flat cluster of six is the lower gave the observed wetting in 50 of 59 pairs, and wrongly said 'wets' in 9 and 'does not wet' in 0, while guessing that metals alone are wetted gets 50. No nitride, silica or passivated face was among these. A search of twice the effort from another seed, on 25 random pairs of this sort, ended over 0.1 eV lower for 8 of 129 structures and as much higher for 1 (by at most 1.2 eV, or 11% of that one's binding against free atoms). It found 6 forms that the first hadn't, and missed 3. With a denser mesh (and a metal one layer thicker) or a wider sheet, the binding per atom of 12 clusters of four against free atoms moved by at most 0.09 eV (2%). Heaped less flat moved by at most 0.11 eV (10% of its mean size), but for one case whose new search missed the lowest heap, by 2.0 eV.", "doubts": ["Some of these results are doubtful; see the notes after them."], "energies_eV": {"heaped less flat, for the whole cluster (positive if flat is lower)": {"r²SCAN+rVV10": 0.48, "PBEsol": 0.35, "rev-vdW-DF2": 0.32, "HSE06+D3(BJ)": 0.47}, "binding per atom, against lone adatoms": {"r²SCAN+rVV10": 0.22, "PBEsol": 0.24, "rev-vdW-DF2": 0.12, "HSE06+D3(BJ)": 0.2}, "binding of the last atom, against a lone adatom": {"r²SCAN+rVV10": 0.03, "PBEsol": 0.03, "rev-vdW-DF2": 0.0}, "energy per atom over the bulk metal": {"r²SCAN+rVV10": 0.26, "PBEsol": 0.32, "rev-vdW-DF2": 0.14}, "binding per atom, against free atoms": {"r²SCAN+rVV10": 1.42, "PBEsol": 1.26, "rev-vdW-DF2": 0.96, "HSE06+D3(BJ)": 1.3}, "binding against two clusters, of 4 and 2 atoms": {"r²SCAN+rVV10": 0.77, "PBEsol": 0.75, "rev-vdW-DF2": 0.49, "HSE06+D3(BJ)": 0.81}, "binding against two clusters, of 3 and 3 atoms": {"r²SCAN+rVV10": 1.06, "PBEsol": 1.03, "rev-vdW-DF2": 0.51}}, "agreement_on_the_sign": {"heaped less flat, for the whole cluster (positive if flat is lower)": "all 4 methods agree", "binding per atom, against lone adatoms": "all 4 methods agree"}, "structures_in_r²SCAN+rVV10": {"surface_cell_ang": [[10.85, 0.0], [-4.94, 9.09]], "flat": {"shape": "planar", "raised_atoms": 0, "distances_between_neighbours_ang": [2.38, 2.43, 2.44, 2.45, 2.47, 2.63], "each_atom's_nearest_in_the_slab_ang": ["N 1.98", "N 2.07", "N 2.04", "Ga 2.57, Ga 2.58", "N 2.08", "N 2.05"], "heights_over_the_clean_slab's_highest_atom_but_H_ang": [1.79, 1.8, 1.86, 2.15, 1.63, 1.9], "largest_move_of_a_slab_atom_but_H_ang": 0.5, "bader_charge_e": 1.5, "atoms'_Hirshfeld_moments_muB": [0.0, 0.0, 0.0, 0.0, 0.0, 0.0], "moment_of_the_cell_muB": 0.0, "highest_filled_and_lowest_empty_level_on_the_mesh_from_the_vacuum_eV": [-4.64, -3.85], "binding_within_the_cluster_lifted_off_and_frozen_eV": 0.86, "binding_of_that_frozen_cluster_to_the_slab_eV": 7.67, "distance_to_its_periodic_image_ang": 4.7, "atoms_from_its_middle_ang": ["Zn -0.59 -2.72 -0.07", "Zn 1.52 -1.14 -0.05", "Zn 3.85 -0.46 0.01", "Zn -0.78 -0.37 0.30", "Zn -1.41 3.40 -0.23", "Zn -2.59 1.29 0.04"], "nearest_slab_atoms_ang": ["N -0.75 -3.62 -1.82", "N 4.80 -0.59 -1.80", "N -3.25 0.96 -1.87", "N 2.01 -2.10 -1.83", "N -0.49 2.47 -1.84", "Ga -2.00 5.30 -1.63", "Ga -2.29 -0.73 -1.75", "Ga 0.40 0.75 -1.70", "Ga 3.07 -0.79 -2.74", "Ga 0.34 -2.26 -2.77", "Ga -2.15 2.25 -2.79", "N -3.07 3.98 -2.78", "N -0.62 -0.58 -2.80", "Ga 0.61 3.78 -2.68", "Ga 5.68 -2.20 -2.13", "Ga 0.12 -5.23 -2.14", "Ga -2.51 -3.81 -2.66"]}, "heaped": {"shape": "three-dimensional", "raised_atoms": 1, "distances_between_neighbours_ang": [2.43, 2.45, 2.46, 2.49, 2.51, 2.55, 2.74], "each_atom's_nearest_in_the_slab_ang": ["N 1.99", "N 1.95", "Ga 2.56, Ga 2.81", "N 2.11", "N 2.02", "N 3.08, Ga 3.14"], "heights_over_the_clean_slab's_highest_atom_but_H_ang": [1.65, 1.78, 2.24, 1.7, 1.87, 2.86], "largest_move_of_a_slab_atom_but_H_ang": 0.48, "bader_charge_e": 1.29, "atoms'_Hirshfeld_moments_muB": [0.0, 0.0, 0.0, 0.0, 0.0, 0.0], "moment_of_the_cell_muB": 0.0, "highest_filled_and_lowest_empty_level_on_the_mesh_from_the_vacuum_eV": [-4.53, -3.65], "binding_within_the_cluster_lifted_off_and_frozen_eV": 0.89, "binding_of_that_frozen_cluster_to_the_slab_eV": 7.16, "distance_to_its_periodic_image_ang": 4.7, "atoms_from_its_middle_ang": ["Zn -0.47 -2.97 -0.37", "Zn 1.88 -2.09 -0.24", "Zn -0.01 -0.63 0.23", "Zn -0.60 3.04 -0.32", "Zn -1.95 0.89 -0.15", "Zn 1.16 1.76 0.84"], "nearest_slab_atoms_ang": ["N 2.61 -2.60 -1.97", "N -0.19 -4.07 -2.00", "N -2.63 0.47 -2.00", "N 0.10 2.01 -2.03", "Ga -1.40 4.79 -1.83", "Ga 0.99 0.31 -1.93", "Ga -1.69 -1.23 -1.94", "Ga 0.93 -2.74 -2.95", "Ga -1.57 1.78 -2.94", "Ga 1.22 3.32 -2.86", "Ga -1.93 -4.28 -2.86", "N -0.02 -1.05 -2.97", "N -2.50 3.51 -2.94", "Ga 3.71 -1.25 -2.82", "N 0.27 5.02 -2.91"]}}, "states_in_HSE06+D3(BJ)": {"flat": {"moment_of_the_cell_muB": 0.0, "highest_filled_and_lowest_empty_level_on_the_mesh_from_the_vacuum_eV": [-4.58, -3.4]}, "heaped": {"moment_of_the_cell_muB": 0.0, "highest_filled_and_lowest_empty_level_on_the_mesh_from_the_vacuum_eV": [-4.48, -3.2]}, "clean slab": {"band_edges_from_the_vacuum_on_a_2x2_mesh_through_Gamma_eV": [-6.27, -3.46]}, "D3's_part_of_heaped_less_flat_which_can_jump_with_coordination_eV": 0.07}, "lone_adatom": {"binding_against_the_free_atom_eV": {"r²SCAN+rVV10": 1.2, "PBEsol": 1.03, "rev-vdW-DF2": 0.84, "HSE06+D3(BJ)": 1.1}, "in_r²SCAN+rVV10": {"each_atom's_nearest_in_the_slab_ang": ["N 2.02"], "heights_over_the_clean_slab's_highest_atom_but_H_ang": [1.53], "largest_move_of_a_slab_atom_but_H_ang": 0.36, "bader_charge_e": 0.33, "atoms'_Hirshfeld_moments_muB": [0.0], "moment_of_the_cell_muB": 0.0, "highest_filled_and_lowest_empty_level_on_the_mesh_from_the_vacuum_eV": [-5.16, -3.6]}}, "free_atom's_unpaired_electrons": {"r²SCAN+rVV10": 0.0, "PBEsol": 0.0, "rev-vdW-DF2": 0.0, "HSE06+D3(BJ)": 0.0}, "bulk_metal_cohesive_energy_eV": {"r²SCAN+rVV10": 1.69, "PBEsol": 1.58, "rev-vdW-DF2": 1.1}, "clean_slab_in_r²SCAN+rVV10": {"band_edges_from_the_vacuum_on_a_2x2_mesh_through_Gamma_eV": [-5.87, -3.91]}, "other_runs": "Those of the lone adatom, the clean slab and the other references are in this pair's record of two atoms, and each smaller cluster's in its own.", "notes_on_the_results": {"doubts": ["With 6 Zn a learned potential gave a lower structure that came too near its periodic image, such as an endless chain, so a larger cell may hold a lower and longer shape."]}, "run_times": ["relaxations with a learned potential, and not DFT, 5 runs (102 atoms): 1 to 35 s each on one shared H100.", "search for a cluster's structures on the learned potential PET-MAD-S v1.6.0 (102 atoms): 705 s on 8 vCPUs (AMD EPYC).", "search for a cluster's structures on the learned potential PET-OMat-S v1.0.0 (102 atoms): 418 s on 8 vCPUs (Intel Xeon).", "r²SCAN+rVV10 points of a first look at a cluster, in the DFT code, 11 runs (102 atoms): 11 to 18 s each on one H100.", "r²SCAN+rVV10 points of a first look at a cluster (first steps chosen on PET-MAD-S v1.6.0, corrected to them), in the DFT code, 7 runs (102 atoms): 18 to 24 s each on one H100.", "r²SCAN+rVV10 points of a first look at a cluster (first steps chosen on PET-OMat-S v1.0.0, corrected to them), in the DFT code, 5 runs (102 atoms): 17 to 22 s each on one H100.", "r²SCAN+rVV10 points that relax a cluster, in the DFT code, 5 runs (102 atoms): 8 to 13 s each on one H100.", "r²SCAN+rVV10 points that relax a cluster (first steps chosen on PET-OMat-S v1.0.0, corrected to them), in the DFT code, 3 runs (102 atoms): 14 to 26 s each on one H100.", "r²SCAN+rVV10 points that relax a cluster (first steps chosen on PET-MAD-S v1.6.0, corrected to them), in the DFT code, 2 runs (102 atoms): 21 to 25 s each on one H100.", "r²SCAN+rVV10 points that relax a cluster, with the search for lower states, in the DFT code, 4 runs (102 atoms): 17 to 25 s each on one H100.", "r²SCAN+rVV10 points that relax a cluster, with the search for lower states (first steps chosen on PET-OMat-S v1.0.0, corrected to them), in the DFT code (102 atoms): 38 s on one H100.", "PBEsol points that relax a cluster, with the search for lower states, in the DFT code, 2 runs (102 atoms): 14 to 16 s each on one H100.", "rev-vdW-DF2 points that relax a cluster, with the search for lower states, in the DFT code, 2 runs (102 atoms): 17 s each on one H100.", "HSE06+D3(BJ) single point of a cluster on its slab, with the search for lower states, in the DFT code, 2 runs (102 atoms): 44 s each on one H100.", "r²SCAN+rVV10 single points of a cluster lifted off its slab, with the search for lower states, in the DFT code, 2 runs (6 atoms): 10 to 16 s each on one H100."]}